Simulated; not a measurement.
{"series": "Adsorption of the hydrides of Si, P, S and Cl on a free monolayer of WS₂", "what_changes": "the element", "about": "These values are gathered from the members' own records, and the series may have further members that aren't given here. A pair of members is compared in the methods that have both. The methods disagree on it if two put it in opposite orders, each by more than any stated margin, and it's otherwise too close to tell if one is within that margin. Signs are counted likewise. A percentage is null where the mean size is within the margin. Agreement between methods doesn't show that they're right.", "quantities": [{"quantity": "adsorption energy, in eV", "methods_and_checks": ["Plane-wave PAW DFT, with one adsorbate in a periodic slab's cell. A learned potential proposed the poses, r²SCAN+rVV10 relaxed the best, and the other functionals took its lowest structure, which they relaxed again on metals and left as it was elsewhere, so another form may be lower in them. Each value is for the lowest structure found in which the adsorbate stays whole, counted from the clean slab and the free adsorbate, and is negative for binding. A member that reacted in every start, or in effect in its lowest structure, is missing. Reactions weren't searched for and no barrier was calculated, so a member with no remark on a lower product may be only metastable too. Members can also differ in their cell, as each one's coverage shows, and unlike surfaces in their slab's thickness and in how fully they're ended."], "members": [{"member": "SiH4", "note": "0.7 per nm²; no bond to the surface; its class is unchecked against measurements", "r²SCAN+rVV10": -0.18, "rev-vdW-DF2": -0.19, "RPBE-D3": -0.22, "HSE06-D3": -0.32, "ωB97M-V": -0.23}, {"member": "PH3", "note": "0.7 per nm²; no bond to the surface; its class is unchecked against measurements", "r²SCAN+rVV10": -0.17, "rev-vdW-DF2": -0.18, "RPBE-D3": -0.21, "HSE06-D3": -0.3, "ωB97M-V": -0.22}, {"member": "H2S", "note": "0.7 per nm²; no bond to the surface; its class is unchecked against measurements", "r²SCAN+rVV10": -0.16, "rev-vdW-DF2": -0.17, "RPBE-D3": -0.19, "HSE06-D3": -0.26, "ωB97M-V": -0.19}, {"member": "HCl", "note": "0.7 per nm²; hydrogen-bonded; its class is unchecked against measurements", "r²SCAN+rVV10": -0.16, "rev-vdW-DF2": -0.16, "RPBE-D3": -0.19, "HSE06-D3": -0.24, "ωB97M-V": -0.16}], "agreement": {"margin": 0.05, "all methods": {"on_each_member's_sign": {"agree": 4, "disagree": 0}, "on_each_pair's_order": {"agree": 0, "disagree": 0, "too_close_to_tell": 6}}, "rev-vdW-DF2 against r²SCAN+rVV10": {"on_each_member's_sign": {"agree": 4, "disagree": 0}, "on_each_pair's_order": {"agree": 0, "disagree": 0, "too_close_to_tell": 6}, "mean_difference": -0.0075, "mean_absolute_difference_as_percent_of_the_mean_size": 4.5, "mean_absolute_difference_in_changes_between_members_as_percent_of_their_mean_size": null}, "RPBE-D3 against r²SCAN+rVV10": {"on_each_member's_sign": {"agree": 4, "disagree": 0}, "on_each_pair's_order": {"agree": 0, "disagree": 0, "too_close_to_tell": 6}, "mean_difference": -0.035, "mean_absolute_difference_as_percent_of_the_mean_size": 20.9, "mean_absolute_difference_in_changes_between_members_as_percent_of_their_mean_size": null}, "HSE06-D3 against r²SCAN+rVV10": {"on_each_member's_sign": {"agree": 4, "disagree": 0}, "on_each_pair's_order": {"agree": 0, "disagree": 0, "too_close_to_tell": 6}, "mean_difference": -0.112, "mean_absolute_difference_as_percent_of_the_mean_size": 67.2, "mean_absolute_difference_in_changes_between_members_as_percent_of_their_mean_size": null}, "ωB97M-V against r²SCAN+rVV10": {"on_each_member's_sign": {"agree": 4, "disagree": 0}, "on_each_pair's_order": {"agree": 0, "disagree": 0, "too_close_to_tell": 6}, "mean_difference": -0.0325, "mean_absolute_difference_as_percent_of_the_mean_size": 19.4, "mean_absolute_difference_in_changes_between_members_as_percent_of_their_mean_size": null}}}]}